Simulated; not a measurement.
{"film": "amorphous Ga–Zn oxide (Ga:Zn = 1:2)", "defect": "an oxygen vacancy", "series": "Oxygen vacancies in amorphous Ga–Zn oxide (Ga:Zn = 1:2), from site to site", "method": "Plane-wave PAW DFT in our DFT code, at the one k-point (¼, ¼, ¼) and at the film's own fixed lattice. r²SCAN found the structures, with the middle of a smooth cutoff at 330 eV in the searches and then at 540 eV. HSE06, DD-PBE0 and HISS are single points at those structures, at 510 eV. DD-PBE0 has 1/ε∞ = 0.302 of exact exchange, by the film's calculated ε∞, and HISS is a double range-separated hybrid. An even number of electrons was relaxed without spin, and then tested for a lower magnetic state in r²SCAN, but in the hybrids only at saddles with a narrow gap. \"HSE06, relaxed\" is no single point, but has each structure converged again in HSE06. At each charge DFT relaxed starting structures about the site, and for a full shell that stayed there a learned potential proposed more. The lowest form at the site was taken, which needn't be the lowest in the cell. Where hops were searched, it then settled, step by step, into any lower minimum that it reaches with its electrons kept, either over less than 0.2 eV or, if that minimum is no hop away, by a way no higher than its lowest hop. Values are for the settled form unless they say otherwise. A vacancy lies at that O site of the perfect film which is left over when all O are matched to those by the least movement, so it can move while trapped electrons stay on some of the same metals. An ionised one often settles at another site, and its main level then includes that move. Annealing, which wasn't done, would let an ionised one find lower sites and the glass close up further about it, and so raise its levels. A hop moves an O or H by over 1.5 Å to another site, or changes what an H is bonded to. It keeps any trapped electrons at every minimum and saddle on its way, and in r²SCAN has a barrier back of at least 0.15 eV. Its barrier is r²SCAN's highest saddle over the start, with no zero-point energy or correction for images. Where it has several, those within 0.1 eV of that one were tested too, and some lower ones, as where its prefactor is large. Its rate adds the waiting time over any of them that lengthens the wait by a quarter or more in some method. An untested one may still be the slowest. A rate is along that one way, and counts no time in any minimum but the start. A hop's end may fall further. A single hop may be undone, so these aren't the activation energies of diffusion. Climbing-image nudged elastic bands (NEBs) ran towards the likeliest neighbouring minima. A saddle was sought at each hump, and any that converged was relaxed down both sides, until saddles, or NEBs with no hump, joined the two ends, or a few rounds had run. The lowest hops found are given, with each sort of end in turn. Rates are from harmonic transition-state theory with quantum modes and no thermal expansion, times Skodje and Truhlar's tunnelling factor for a parabolic barrier. A prefactor is one saddle's rate divided by exp(−barrier/kT), so it includes the zero-point energy, which the barrier leaves out. Every method's rate has r²SCAN's prefactor, in which any other mode within 15 cm⁻¹ of zero counts as 15. The modes are the whole cell's, at the lower cutoff. Structures and charges are r²SCAN's. In, Ga and Zn count as bonded to O within 2.65, 2.35 and 2.5 Å, and to H within 2.45, 2.2 and 2.25. A bond to O is broken or made if it passes that by 0.15 Å on both sides. Coordinates are in Å from the O, the vacant site, the H or the middle of two H.", "film's_making": "The film is modelled by 7 cubic, periodic and stoichiometric cells of 156 atoms, with no surface and no hydrogen of their own. A learned potential cooled each from a melt, at 30 K/ps from 1,900 to 700 K, at no pressure. Most compositions were cooled more slowly, but those like this one then tend to crystallise. 1 more of this film's cells was dropped for beginning to crystallise. r²SCAN relaxed the cells to zero pressure, though a cube keeps a shear stress of about 1 GPa, and aged them: it put a vacancy (neutral, and +2) or a proton at each O, or a hydride beside each metal atom, relaxed, undid that and relaxed again, and kept any form that was over 0.04 eV lower with no O–O or metal–metal bond. A wider search can still find lower ones. A sputtered or ALD film isn't made so, and its structure may differ.", "known_errors": "At 34 sites r²SCAN's search was repeated with twice the effort and another seed. Of their 50 lowest barriers, 37 stayed within 0.05 eV. The rest moved by a median of 24%, and three several-fold, mostly as the defect began in another form. At the full cutoff and with opposite finite differences, 12 hops' r²SCAN prefactors moved by 0.08 of a decade (root mean square; 20%), but the harmonic approximation itself wasn't tested. Converged again in cells eight times as large, in r²SCAN at the lower cutoff, 61 barriers moved by 0.10 eV (root mean square; 12% of their mean), and most where the defect rearranges the film widely. Nine more had saddles whose filled level lay over r²SCAN's conduction edge or within 0.3 eV of it, and at least four of those ionised. Even with their electrons kept at the defect, the nine fell by 25% on average (17% in HSE06 at those structures), and two by over 75%. At the same structures, 31 r²SCAN barriers differed in VASP by 0.05 eV (root mean square; 6%). Against the RPA at the same structures, 36 barriers of defects with H were on average 12% lower in r²SCAN, and 7 to 8% in HSE06 and DD-PBE0, while HISS's scattered by 12%. For 24 of bare vacancies, the root mean square difference was 5% in HSE06 and DD-PBE0, 10% in r²SCAN and 14% in HISS. ", "lab_check": "We found no measured barrier or rate that is known to be this defect's, so these values are unchecked. Models of films' anneals and transistors' drift that were built on like calculations have missed their tests against measurements.", "cell": {"atoms": "Ga24 Zn48 O84", "side_Å": 12.54, "film's_density_g/cm³": 5.14}, "site": "cell 6, site 99 (Ga3Zn), an O that was chosen at random, apart from its cell's others", "charges": [{"charge": "+2", "start": {"vacant_O_site_in_the_perfect_film,_which_isn't_the_chosen_one": {"its_metals_(and_how_many_O_each_has)": "Ga at 1.86 Å (4 O), Ga at 1.94 Å (5 O), Zn at 2.10 Å (4 O)", "Bader_charge_e": -1.31, "electron's_potential_energy_over_the_mean_at_O_eV": -0.06}}, "search": "25 relaxations at neighbouring places, 60 NEBs and 69 saddles", "hops": [{"hop": "the vacancy moves", "saddles_on_the_way": 3, "at_the_highest": "a rearrangement on the way", "film's_change": {"furthest_move": "O by 1.65 Å", "move_over_0.5_Å": "4 O, 2 Ga and 3 Zn", "bonds_broken": "2 Ga–O and 4 Zn–O", "bonds_made": "2 Ga–O and 3 Zn–O"}, "saddle": {"its_unstable_mode_moves_most": "Ga", "moving_O's_metals": "Ga at 1.84 Å (4 O), Zn at 2.10 Å (4 O), Zn at 2.25 Å (4 O)", "atoms_within_3.5_Å_of_the_moving_O_xyz": "O 0.00 0.00 0.00; Ga -0.90 -1.25 1.00; Zn -1.22 1.67 -0.37; Zn 2.12 -0.28 -0.69; Ga -0.32 -1.60 -1.87; O -0.89 -2.53 -0.34; O 0.20 2.52 -1.28; O 1.57 -2.07 -1.27; O 0.25 -0.32 -3.03; O -2.43 -0.61 1.77; Zn 0.77 1.55 -2.81; O -0.18 -2.51 2.22; Zn 1.06 -3.20 0.31; O -2.27 2.21 1.36", "imaginary_wavenumber_cm⁻¹": 115}, "end": {"metals_about_the_emptied_site": "Ga2Zn"}, "end_over_the_start_eV": {"r²SCAN": 0.45, "HSE06": 0.49, "DD-PBE0": 0.58, "HISS": 0.7}, "barrier_eV": {"r²SCAN": 0.75, "HSE06": 0.79, "DD-PBE0": 0.9, "HISS": 1.02, "HSE06, relaxed": 0.8}, "barrier's_range_across_methods": {"eV": 0.26, "percent_of_their_mean": 31}, "zero-point_change_eV": -0.1, "rates": {"100 °C": {"prefactor_THz": 2100.0, "log10_of_the_rate_per_second": {"r²SCAN": 5.1, "HSE06": 4.6, "DD-PBE0": 3.2, "HISS": 1.6, "HSE06, relaxed": 4.5}, "range_in_decades": 3.6}, "250 °C": {"prefactor_THz": 1400.0, "log10_of_the_rate_per_second": {"r²SCAN": 7.9, "HSE06": 7.5, "DD-PBE0": 6.5, "HISS": 5.4, "HSE06, relaxed": 7.5}, "range_in_decades": 2.5}, "400 °C": {"prefactor_THz": 1200.0, "log10_of_the_rate_per_second": {"r²SCAN": 9.4, "HSE06": 9.1, "DD-PBE0": 8.4, "HISS": 7.5, "HSE06, relaxed": 9.1}, "range_in_decades": 2.0}}, "notes": ["At the end, relaxing in HSE06 led to another structure, with a move of 0.8 Å, so that has no value.", "Its prefactor is unusually large, as the modes are much softer at the saddle. The harmonic rate may be too high, or another of its saddles may limit it."]}, {"hop": "the vacancy moves", "saddles_on_the_way": 2, "film's_change": {"furthest_move": "O by 2.01 Å", "move_over_0.5_Å": "3 O, 2 Ga and 1 Zn", "bonds_broken": "2 Ga–O and 4 Zn–O", "bonds_made": "1 Ga–O and 1 Zn–O"}, "saddle": {"its_unstable_mode_moves_most": "Ga", "moving_O's_metals": "Ga at 1.82 Å (4 O), Ga at 1.87 Å (4 O)", "atoms_within_3.5_Å_of_the_moving_O_xyz": "O 0.00 0.00 0.00; Ga -1.47 0.12 -1.07; Ga -0.58 -0.56 1.69; Ga 0.54 2.12 1.26; O -0.89 1.24 2.03; Zn 0.73 -2.00 -1.79; O 0.99 -0.95 2.49; O -1.13 -1.33 -2.28; O -2.91 0.41 0.07; Zn 2.51 -0.89 1.25; O 2.20 -1.99 -0.40; O 2.31 1.77 1.27; O -1.76 1.14 -2.53; O -2.12 -1.45 2.14; Zn -2.57 2.18 0.92", "imaginary_wavenumber_cm⁻¹": 140}, "end": {"metals_about_the_emptied_site": "Ga2Zn2"}, "end_over_the_start_eV": {"r²SCAN": 0.35, "HSE06": 0.27, "DD-PBE0": 0.28, "HISS": 0.17, "HSE06, relaxed": 0.27}, "barrier_eV": {"r²SCAN": 0.91, "HSE06": 0.87, "DD-PBE0": 0.89, "HISS": 0.84, "HSE06, relaxed": 0.87}, "barrier's_range_across_methods": {"eV": 0.07, "percent_of_their_mean": 8}, "zero-point_change_eV": -0.01, "rates": {"100 °C": {"prefactor_THz": 150.0, "log10_of_the_rate_per_second": {"r²SCAN": 1.9, "HSE06": 2.5, "DD-PBE0": 2.2, "HISS": 2.8, "HSE06, relaxed": 2.5}, "range_in_decades": 0.9}, "250 °C": {"prefactor_THz": 180.0, "log10_of_the_rate_per_second": {"r²SCAN": 5.5, "HSE06": 5.9, "DD-PBE0": 5.7, "HISS": 6.1, "HSE06, relaxed": 5.9}, "range_in_decades": 0.7}, "400 °C": {"prefactor_THz": 190.0, "log10_of_the_rate_per_second": {"r²SCAN": 7.5, "HSE06": 7.8, "DD-PBE0": 7.6, "HISS": 8.0, "HSE06, relaxed": 7.8}, "range_in_decades": 0.5}}}, {"hop": "the vacancy moves", "saddles_on_the_way": 4, "film's_change": {"furthest_move": "O by 2.95 Å", "move_over_0.5_Å": "6 O, 4 Ga and 5 Zn", "bonds_broken": "4 Ga–O and 9 Zn–O", "bonds_made": "3 Ga–O and 10 Zn–O"}, "saddle": {"its_unstable_mode_moves_most": "O", "moving_O's_metals": "Zn at 1.84 Å (3 O), Ga at 1.87 Å (4 O), Zn at 2.21 Å (4 O), Zn at 2.45 Å (4 O)", "atoms_within_3.5_Å_of_the_moving_O_xyz": "O 0.00 0.00 0.00; Zn -0.31 -0.50 1.74; Ga 1.30 -0.76 -1.11; Zn -1.61 0.90 -1.22; Zn 0.47 2.35 0.51; O 1.35 0.69 -2.21; O -1.33 2.37 -0.07; O 2.70 -1.56 -0.16; O -1.37 -0.14 -2.86; O 0.78 -2.17 -2.23; O 0.39 -2.15 2.37; O -1.16 0.29 3.23", "imaginary_wavenumber_cm⁻¹": 80}, "end": {"metals_about_the_emptied_site": "GaZn3"}, "end_over_the_start_eV": {"r²SCAN": 0.98, "HSE06": 1.02, "DD-PBE0": 1.09, "HISS": 1.19, "HSE06, relaxed": 1.02}, "barrier_eV": {"r²SCAN": 1.21, "HSE06": 1.27, "DD-PBE0": 1.34, "HISS": 1.42, "HSE06, relaxed": 1.26}, "barrier's_range_across_methods": {"eV": 0.21, "percent_of_their_mean": 16}, "zero-point_change_eV": -0.04, "rates": {"100 °C": {"prefactor_THz": 89.0, "log10_of_the_rate_per_second": {"r²SCAN": -2.4, "HSE06": -3.2, "DD-PBE0": -4.1, "HISS": -5.2, "HSE06, relaxed": -3.1}, "range_in_decades": 2.8}, "250 °C": {"prefactor_THz": 78.0, "log10_of_the_rate_per_second": {"r²SCAN": 2.2, "HSE06": 1.7, "DD-PBE0": 1.0, "HISS": 0.2, "HSE06, relaxed": 1.7}, "range_in_decades": 2.0}, "400 °C": {"prefactor_THz": 74.0, "log10_of_the_rate_per_second": {"r²SCAN": 4.8, "HSE06": 4.4, "DD-PBE0": 3.9, "HISS": 3.2, "HSE06, relaxed": 4.4}, "range_in_decades": 1.6}}}]}, {"charge": "0", "start": {"vacant_O_site_in_the_perfect_film": {"its_metals_(and_how_many_O_each_has)": "Ga at 1.87 Å (4 O), Ga at 1.91 Å (4 O), Ga at 1.99 Å (4 O), Zn at 2.23 Å (4 O)", "Bader_charge_e": -1.34, "electron's_potential_energy_over_the_mean_at_O_eV": -0.88}, "trapped_electrons": {"of_the_highest_filled_level": "Ga with 3 O has 14% (and gains 0.69 e), Ga with 3 O has 10% (and gains 0.48 e)", "closest_of_those_metals": "Ga–Ga at 2.62 Å, against 3.18 in the perfect film"}}, "search": "12 relaxations at neighbouring places, 13 NEBs and 15 saddles", "ionising": "It can give electrons to the conduction band. In r²SCAN the lowest such way found has its top 1.38 eV over the start. That is only an upper bound, and has no rate, since the band lies well over its true edge at this k-point.", "hops": [{"hop": "the vacancy moves", "saddles_on_the_way": 1, "film's_change": {"furthest_move": "O by 1.92 Å", "move_over_0.5_Å": "3 O, 1 Ga and 1 Zn", "bonds_broken": "1 Zn–O", "bonds_made": "2 Ga–O and 1 Zn–O"}, "saddle": {"its_unstable_mode_moves_most": "O", "moving_O's_metals": "Ga at 1.82 Å (4 O), Ga at 1.84 Å (5 O)", "atoms_within_3.5_Å_of_the_moving_O_xyz": "O 0.00 0.00 0.00; Ga 0.37 1.08 1.42; Ga -1.45 -1.04 -0.46; O -0.93 -2.45 0.80; O 2.19 0.80 1.67; Ga -0.78 -1.46 2.35; O -0.15 2.78 0.88; O -2.16 -0.07 -2.00; O -3.03 -0.61 0.57; O -1.17 -2.38 -1.90; Zn -2.83 1.22 1.18; Zn 2.19 -0.31 -2.47; Zn 0.59 -3.11 -1.34", "imaginary_wavenumber_cm⁻¹": 76}, "end": {"trapped_electrons": {"of_the_highest_filled_level": "Ga with 3 O has 22% (and gains 0.70 e), Ga with 4 O has 14% (and gains 0.39 e)", "closest_of_those_metals": "Ga–Ga at 2.43 Å, against 3.09 in the perfect film"}, "metals_about_the_emptied_site": "Ga2Zn"}, "end_over_the_start_eV": {"r²SCAN": -0.11, "HSE06": -0.07, "DD-PBE0": -0.1, "HISS": -0.13, "HSE06, relaxed": -0.07}, "barrier_eV": {"r²SCAN": 0.43, "HSE06": 0.44, "DD-PBE0": 0.42, "HISS": 0.42, "HSE06, relaxed": 0.45}, "barrier's_range_across_methods": {"eV": 0.03, "percent_of_their_mean": 6}, "zero-point_change_eV": 0.02, "rates": {"100 °C": {"prefactor_THz": 1.1, "log10_of_the_rate_per_second": {"r²SCAN": 6.2, "HSE06": 6.1, "DD-PBE0": 6.3, "HISS": 6.4, "HSE06, relaxed": 6.0}, "range_in_decades": 0.4}, "250 °C": {"prefactor_THz": 1.2, "log10_of_the_rate_per_second": {"r²SCAN": 7.9, "HSE06": 7.9, "DD-PBE0": 8.0, "HISS": 8.0, "HSE06, relaxed": 7.8}, "range_in_decades": 0.3}, "400 °C": {"prefactor_THz": 1.2, "log10_of_the_rate_per_second": {"r²SCAN": 8.9, "HSE06": 8.8, "DD-PBE0": 8.9, "HISS": 9.0, "HSE06, relaxed": 8.8}, "range_in_decades": 0.2}}}]}], "note_on_the_runs": "A run of rough relaxations has up to four, with the time of all and the steps of the longest.", "run_times": ["rough r²SCAN relaxations of a search, in our DFT code, 13 runs (155 atoms): 377 to 1,447 s each on 4 vCPUs (AMD EPYC, Intel Xeon).", "rough r²SCAN bands, with their saddles and descents, in our DFT code, 29 runs (155 atoms): 172 to 2,924 s each on 8 vCPUs (AMD EPYC, Intel Xeon).", "rough r²SCAN bands, with their saddles and descents, in our DFT code, 44 runs (155 atoms): 153 to 6,367 s each on 4 vCPUs (AMD EPYC, Intel Xeon).", "r²SCAN saddle search and single point, in our DFT code, 5 runs (155 atoms): 321 to 694 s each on 8 vCPUs (AMD EPYC 9755, Intel Xeon).", "single points in HSE06, DD-PBE0, HISS, with the search for lower states, in our DFT code, 8 runs (155 atoms): 35 to 60 s each on one H100.", "HSE06 saddle search and single point, in our DFT code, 4 runs (155 atoms): 22 to 33 s each on one H100.", "r²SCAN relaxation and single point, in our DFT code, 4 runs (155 atoms): 134 to 364 s each on 8 vCPUs (AMD EPYC, AMD EPYC 9755).", "HSE06 relaxation and single point, in our DFT code, 4 runs (155 atoms): 19 to 26 s each on one H100.", "the whole cell's rough r²SCAN force constants, by finite differences, in our DFT code, 4 runs (155 atoms): 143 to 185 s each on one H100.", "the whole cell's rough r²SCAN force constants, by finite differences, in our DFT code, 3 runs (155 atoms): 5,497 to 6,176 s each on 16 vCPUs (AMD EPYC 9755).", "single points in r²SCAN, HSE06, DD-PBE0, HISS, with the search for lower states, in our DFT code, 2 runs (155 atoms): 42 to 70 s each on one H100."]}